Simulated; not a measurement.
{"formula": "La2GeO4(CO3)", "space_group": "P-1", "property": "phonon spectrum", "method": {"name": "harmonic phonons by finite displacements in r²SCAN", "program": "The DFT code for the forces and phonopy 4.13 for the interpolation, with our own scripts for the force constants and sums", "known_error": "In our tests of r²SCAN on insulators without moments, the highest optical frequency at Γ, without any longitudinal shift, was typically 1.3% from the measured one (91 crystals) and the entropy at 298 K 1.2% (62), with nine in ten within about 6 and 4%, but one soft polar mode was 30% too low."}, "notes": ["The force constants are from frozen waves at 8 distinct wavevectors, on a superlattice that is at least 13 Å across.", "The LO–TO splitting is from Born charges and ε∞ found by perturbation theory with r²SCAN.", "The optical frequencies at Γ are without the shift of the longitudinal modes.", "The sums over the modes are given whether or not the crystal survives to each temperature, and leave out anharmonicity and thermal expansion.", "An instability between the calculated wavevectors could be missed, as could a weak one to a uniform strain.", "The Debye temperature is that of a Debye spectrum with the same mean frequency, and can lie far from the usual one, which rests on the sound waves.", "The dispersion's lines are in the reciprocal axes of the conventional cell, and run from Γ up to the wave that doubles the primitive cell. A point with * is interpolated, which is least sure for the lowest branches, and can make a real mode imaginary. At ζ = 0 the longitudinal modes have their shift for that direction.", "Wavevectors q are in the reciprocal axes of the conventional cell.", "The remaining notes are on the crystal's structure and ground state.", "The gap in r²SCAN is typically 20 to 30% too narrow, by our tests."], "values": {"has_imaginary_modes": false, "highest_frequency_cm-1": 1517, "optical_frequencies_at_gamma_cm-1": [62, 65, 86, 96, 109, 113, 117, 122, 126, 140, 145, 157, 163, 163, 173, 178, 178, 189, 198, 200, 206, 215, 220, 221, 234, 244, 246, 248, 250, 271, 288, 298, 304, 318, 330, 337, 353, 378, 391, 414, 421, 425, 427, 665, 668, 680, 682, 703, 703, 712, 719, 739, 762, 781, 799, 839, 844, 1094, 1096, 1376, 1406, 1458, 1462], "highest_longitudinal_frequency_at_gamma_cm-1": 1517, "frequencies_at_zone_boundary_cm-1": {"q = (0, 1/2, 0)": [45, 55, 57, 68, 75, 100, 100, 109, 125, 129, 132, 135, 142, 152, 157, 170, 173, 181, 181, 193, 194, 200, 200, 207, 213, 215, 223, 236, 240, 247, 255, 255, 265, 285, 315, 317, 320, 331, 336, 363, 370, 398, 403, 422, 425, 467, 665, 675, 681, 682, 701, 706, 715, 718, 755, 760, 786, 810, 840, 844, 1094, 1095, 1383, 1445, 1469, 1471], "q = (0, 0, 1/2)": [46, 59, 63, 72, 79, 84, 100, 112, 116, 123, 129, 130, 138, 139, 159, 159, 175, 175, 177, 182, 190, 193, 207, 208, 215, 216, 225, 229, 242, 248, 249, 249, 264, 289, 303, 314, 325, 342, 361, 363, 368, 394, 409, 425, 436, 443, 672, 677, 685, 688, 702, 708, 722, 728, 760, 763, 784, 794, 845, 847, 1094, 1096, 1387, 1397, 1462, 1472], "q = (1/2, 0, 1/2)": [58, 62, 71, 75, 87, 94, 99, 106, 122, 129, 135, 138, 145, 148, 155, 169, 172, 177, 181, 189, 197, 201, 204, 211, 217, 223, 227, 231, 235, 245, 253, 258, 259, 295, 297, 318, 318, 335, 335, 342, 371, 398, 409, 424, 437, 460, 669, 676, 677, 683, 709, 709, 712, 719, 753, 775, 788, 797, 843, 846, 1095, 1096, 1378, 1395, 1476, 1486], "q = (1/2, 0, 0)": [62, 62, 69, 72, 84, 90, 100, 124, 126, 133, 137, 142, 146, 155, 161, 161, 164, 168, 172, 186, 191, 195, 204, 205, 216, 218, 225, 234, 238, 242, 253, 255, 273, 288, 304, 311, 326, 340, 346, 355, 373, 392, 394, 435, 441, 455, 663, 675, 679, 682, 707, 709, 723, 739, 747, 768, 783, 793, 839, 846, 1094, 1096, 1381, 1386, 1480, 1513], "q = (0, 1/2, 1/2)": [64, 67, 77, 80, 96, 100, 105, 109, 119, 120, 134, 134, 153, 154, 163, 163, 168, 174, 184, 187, 191, 199, 205, 208, 211, 220, 221, 234, 236, 249, 254, 255, 261, 284, 311, 315, 323, 341, 342, 351, 369, 381, 405, 427, 430, 466, 667, 670, 681, 689, 708, 708, 728, 732, 736, 762, 782, 804, 845, 847, 1094, 1095, 1402, 1410, 1452, 1476], "q = (1/2, 1/2, 1/2)": [68, 76, 77, 88, 99, 102, 106, 122, 123, 128, 130, 130, 142, 147, 165, 166, 171, 177, 183, 189, 192, 194, 209, 212, 218, 220, 229, 238, 249, 249, 251, 265, 266, 291, 309, 313, 323, 325, 334, 337, 373, 380, 405, 419, 445, 474, 667, 675, 680, 688, 703, 706, 711, 725, 736, 770, 785, 801, 843, 847, 1094, 1095, 1386, 1418, 1467, 1482], "q = (1/2, 1/2, 0)": [70, 76, 84, 89, 92, 102, 114, 118, 122, 132, 134, 142, 147, 150, 164, 166, 174, 177, 187, 189, 194, 200, 203, 204, 208, 219, 229, 231, 232, 242, 254, 261, 279, 297, 304, 316, 322, 328, 338, 346, 370, 372, 420, 430, 434, 466, 670, 671, 680, 682, 707, 708, 717, 722, 757, 758, 782, 800, 840, 846, 1094, 1096, 1388, 1406, 1476, 1500]}, "dispersion_cm-1": {"(ζ, 0, 0)": {"ζ = 0": [0, 0, 0, 63, 65, 86, 96, 111, 113, 117, 122, 126, 141, 145, 161, 163, 163, 173, 178, 189, 190, 198, 205, 211, 215, 221, 234, 241, 245, 246, 250, 260, 279, 288, 298, 303, 318, 337, 348, 377, 386, 391, 414, 421, 427, 454, 665, 668, 680, 682, 703, 710, 719, 738, 754, 762, 785, 799, 839, 844, 1094, 1096, 1376, 1407, 1462, 1517], "ζ = 1/4*": [36, 41, 63, 67, 84, 88, 100, 107, 119, 122, 129, 137, 140, 151, 157, 162, 167, 170, 175, 184, 188, 198, 206, 210, 215, 223, 230, 234, 240, 246, 253, 256, 277, 289, 302, 307, 322, 336, 348, 366, 378, 388, 407, 427, 437, 455, 664, 670, 680, 682, 704, 711, 721, 738, 751, 765, 785, 796, 839, 845, 1094, 1096, 1377, 1397, 1472, 1515], "ζ = 1/2": [62, 62, 69, 72, 84, 90, 100, 124, 126, 133, 137, 142, 146, 155, 161, 161, 164, 168, 172, 186, 191, 195, 204, 205, 216, 218, 225, 234, 238, 242, 253, 255, 273, 288, 304, 311, 326, 340, 346, 355, 373, 392, 394, 435, 441, 455, 663, 675, 679, 682, 707, 709, 723, 739, 747, 768, 783, 793, 839, 846, 1094, 1096, 1381, 1386, 1480, 1513]}, "(0, ζ, 0)": {"ζ = 0": [0, 0, 0, 65, 68, 86, 96, 110, 113, 117, 123, 126, 141, 145, 162, 163, 171, 173, 178, 178, 195, 198, 202, 213, 215, 221, 228, 234, 246, 246, 250, 269, 277, 288, 303, 308, 318, 333, 337, 366, 391, 408, 414, 422, 427, 443, 668, 672, 682, 684, 703, 704, 712, 719, 761, 762, 795, 799, 840, 844, 1095, 1096, 1376, 1455, 1462, 1470], "ζ = 1/4*": [28, 33, 60, 66, 72, 88, 101, 107, 117, 122, 127, 137, 139, 150, 159, 162, 173, 177, 181, 184, 194, 196, 206, 210, 215, 219, 225, 233, 245, 248, 250, 261, 273, 287, 308, 312, 319, 332, 338, 366, 378, 403, 408, 422, 424, 458, 666, 674, 681, 684, 702, 705, 713, 719, 759, 760, 789, 807, 840, 844, 1094, 1096, 1380, 1449, 1466, 1471], "ζ = 1/2": [45, 55, 57, 68, 75, 100, 100, 109, 125, 129, 132, 135, 142, 152, 157, 170, 173, 181, 181, 193, 194, 200, 200, 207, 213, 215, 223, 236, 240, 247, 255, 255, 265, 285, 315, 317, 320, 331, 336, 363, 370, 398, 403, 422, 425, 467, 665, 675, 681, 682, 701, 706, 715, 718, 755, 760, 786, 810, 840, 844, 1094, 1095, 1383, 1445, 1469, 1471]}, "(0, 0, ζ)": {"ζ = 0": [0, 0, 0, 62, 65, 86, 96, 110, 113, 117, 123, 126, 142, 145, 159, 163, 173, 173, 178, 183, 198, 199, 204, 215, 219, 221, 225, 234, 244, 246, 250, 255, 274, 288, 299, 303, 318, 337, 351, 370, 391, 395, 414, 424, 427, 443, 668, 676, 682, 689, 703, 707, 719, 723, 762, 765, 782, 799, 844, 847, 1094, 1096, 1376, 1415, 1462, 1469], "ζ = 1/4*": [31, 39, 58, 65, 77, 89, 94, 105, 110, 118, 124, 131, 136, 142, 161, 165, 169, 176, 178, 183, 192, 202, 206, 211, 215, 222, 223, 229, 243, 245, 248, 258, 266, 289, 301, 309, 321, 340, 351, 370, 380, 397, 408, 426, 432, 443, 670, 676, 683, 689, 702, 707, 720, 726, 761, 764, 783, 797, 845, 847, 1094, 1096, 1380, 1408, 1462, 1471], "ζ = 1/2": [46, 59, 63, 72, 79, 84, 100, 112, 116, 123, 129, 130, 138, 139, 159, 159, 175, 175, 177, 182, 190, 193, 207, 208, 215, 216, 225, 229, 242, 248, 249, 249, 264, 289, 303, 314, 325, 342, 361, 363, 368, 394, 409, 425, 436, 443, 672, 677, 685, 688, 702, 708, 722, 728, 760, 763, 784, 794, 845, 847, 1094, 1096, 1387, 1397, 1462, 1472]}}, "density_of_states": {"bin_width_cm-1": 100, "percent_of_modes": [9, 24, 18, 12, 6, 0, 6, 11, 4, 0, 3, 0, 0, 2, 4, 0]}, "mean_frequency_cm-1": 432, "mean_frequency_by_element_cm-1": {"La": 133, "Ge": 301, "C": 999, "O": 455}, "debye_temperature_of_the_mean_frequency_K": 828, "widest_gap_cm-1": 279, "branch_groups": [{"branches": 46, "range_cm-1": [0, 474], "kinetic_energy_percent": {"O": 61, "La": 26, "Ge": 11}}, {"branches": 12, "range_cm-1": [662, 810], "kinetic_energy_percent": {"O": 88}}, {"branches": 2, "range_cm-1": [839, 852], "kinetic_energy_percent": {"C": 75, "O": 25}}, {"branches": 2, "range_cm-1": [1093, 1097], "kinetic_energy_percent": {"O": 99}}, {"branches": 4, "range_cm-1": [1376, 1517], "kinetic_energy_percent": {"C": 73, "O": 27}}], "zero_point_energy_meV_per_atom": 80.3, "vibrational_free_energy_meV_per_atom": {"50 K": 80, "100 K": 78, "200 K": 68, "298 K": 51, "600 K": -36, "1000 K": -205}, "vibrational_entropy_J_per_K_mol_atoms": {"50 K": 1.6, "100 K": 5.7, "200 K": 13.8, "298 K": 20.2, "600 K": 34.3, "1000 K": 46.0}, "isochoric_heat_capacity_J_per_K_mol_atoms": {"50 K": 3.4, "100 K": 8.7, "200 K": 14.6, "298 K": 17.8, "600 K": 22.0, "1000 K": 23.7}, "isochoric_specific_heat_at_298_K_J_per_g_K": 0.412, "mean_on_site_force_constant_N_per_m": {"La": 185, "Ge": 586, "C": 870, "O": 285}, "rms_displacement_along_one_axis_at_298_K_Å": {"La": 0.078, "Ge": 0.068, "C": 0.082, "O": 0.099}, "rms_displacement_along_one_axis_at_0_K_Å": {"La": 0.034, "Ge": 0.035, "C": 0.051, "O": 0.061}, "rms_displacement_by_axis_at_298_K_Å": {"La": {"a": 0.079, "b": 0.082, "c": 0.075}, "Ge": {"a": 0.066, "b": 0.068, "c": 0.07}, "C": {"a": 0.084, "b": 0.078, "c": 0.085}, "O": {"a": 0.098, "b": 0.099, "c": 0.104}}}, "structure": {"cell": {"a": 6.822, "b": 6.882, "c": 7.107, "alpha": 94.92, "beta": 117.62, "gamma": 90.9}, "sites": [["La", "2i", 0.2105, 0.3665, 0.2922], ["La", "2i", 0.2482, 0.1002, 0.7917], ["Ge", "2i", 0.255, 0.8537, 0.273], ["C", "2i", 0.3225, 0.5961, 0.7697], ["O", "2i", 0.0046, 0.719, 0.0929], ["O", "2i", 0.1589, 0.0323, 0.4018], ["O", "2i", 0.1871, 0.7268, 0.7593], ["O", "2i", 0.2394, 0.4258, 0.665], ["O", "2i", 0.3815, 0.9802, 0.1516], ["O", "2i", 0.4113, 0.6836, 0.4388], ["O", "2i", 0.468, 0.3691, 0.1211]], "relaxed_in": "r²SCAN", "starting_structure": "a guess, made by putting other elements into another crystal's structure, and relaxing or resizing it with learned potentials"}, "ground_state": {"method": "r²SCAN", "program": "dft", "energy_above_hull_meV_per_atom": 0, "magnetic_order": "none"}, "notes_on_the_results": {"notes": ["The zone's boundary is listed only where a wave doubles the cell. The softest mode there has 59% of its kinetic energy on La, 21% on Ge and 20% on O, and moves the atoms mostly along a."]}, "run_times": {"this_property": ["r²SCAN single point, 298 runs: from 8 s (22 atoms, 4×4×4 k-mesh) to 32 s (44 atoms, 32 k-points) on 16 vCPUs, summing to 1.8 h.", "r²SCAN DFPT permittivity and Born charges with their ground state (22 atoms, 36 k-points, further k-points of its own for the field's response): 21 s on 16 vCPUs (AMD EPYC).", "phonopy, phonon spectrum and thermal properties from given force constants (22 atoms): 10 s on 4 vCPUs (AMD EPYC).", "phonopy, phonon density of states from given force constants (22 atoms): 4 s on 4 vCPUs (AMD EPYC).", "phonopy, phonon dispersion from given force constants (22 atoms): 2 s on 4 vCPUs (AMD EPYC).", "Together these used 28 vCPU-hours."]}}